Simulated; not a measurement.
{"series": "Adsorption of the monoaminosilanes on amorphous HfO₂ with 6.7 F per nm²", "what_changes": "the amino group", "about": "These values are gathered from the members' own records, and the series may have further members that aren't given here. A pair of members is compared in the methods that have both. The methods disagree on it if two put it in opposite orders, each by more than any stated margin, and it's otherwise too close to tell if one is within that margin. Signs are counted likewise. A percentage is null where the mean size is within the margin. Agreement between methods doesn't show that they're right.", "quantities": [{"quantity": "adsorption energy, in eV", "methods_and_checks": ["Plane-wave PAW DFT, with one adsorbate in a periodic slab's cell. A learned potential proposed the poses, r²SCAN+rVV10 relaxed the best, and the other functionals took its lowest structure, which they relaxed again on metals and left as it was elsewhere, so another form may be lower in them. Each value is for the lowest structure found in which the adsorbate stays whole, counted from the clean slab and the free adsorbate, and is negative for binding. A member that reacted in every start, or in effect in its lowest structure, is missing. Reactions weren't searched for and no barrier was calculated, so a member with no remark on a lower product may be only metastable too. Members can also differ in their cell, as each one's coverage shows, and unlike surfaces in their slab's thickness and in how fully they're ended."], "members": [{"member": "SiH3(NMe2)", "note": "0.8 per nm²; N bonded to the surface's Hf at 2.49 Å, reaching below the outermost atoms; counted from a metastable form of the clean slab; its class is unchecked against measurements", "r²SCAN+rVV10": -1.35, "rev-vdW-DF2": -1.13, "RPBE-D3": -1.15, "HSE06-D3": -1.43, "ωB97M-V": -1.45}, {"member": "SiH3(NiPr2)", "note": "0.8 per nm²; N bonded to the surface's Hf at 2.66 Å, reaching below the outermost atoms; counted from a metastable form of the clean slab; its class is unchecked against measurements", "r²SCAN+rVV10": -1.21, "rev-vdW-DF2": -0.91, "RPBE-D3": -0.97, "HSE06-D3": -1.3, "ωB97M-V": -1.34}, {"member": "SiH3(NSi2H6)", "note": "0.8 per nm²; N bonded to the surface's Hf at 2.54 Å, reaching below the outermost atoms; counted from a metastable form of the clean slab; its class is unchecked against measurements", "r²SCAN+rVV10": -1.08, "rev-vdW-DF2": -0.87, "RPBE-D3": -0.88, "HSE06-D3": -1.31, "ωB97M-V": -1.21}], "agreement": {"margin": 0.05, "all methods": {"on_each_member's_sign": {"agree": 3, "disagree": 0}, "on_each_pair's_order": {"agree": 2, "disagree": 0, "too_close_to_tell": 1}}, "rev-vdW-DF2 against r²SCAN+rVV10": {"on_each_member's_sign": {"agree": 3, "disagree": 0}, "on_each_pair's_order": {"agree": 2, "disagree": 0, "too_close_to_tell": 1}, "mean_difference": 0.243, "mean_absolute_difference_as_percent_of_the_mean_size": 20.1, "mean_absolute_difference_in_changes_between_members_as_percent_of_their_mean_size": 33.3}, "RPBE-D3 against r²SCAN+rVV10": {"on_each_member's_sign": {"agree": 3, "disagree": 0}, "on_each_pair's_order": {"agree": 3, "disagree": 0}, "mean_difference": 0.213, "mean_absolute_difference_as_percent_of_the_mean_size": 17.6, "mean_absolute_difference_in_changes_between_members_as_percent_of_their_mean_size": 14.8}, "HSE06-D3 against r²SCAN+rVV10": {"on_each_member's_sign": {"agree": 3, "disagree": 0}, "on_each_pair's_order": {"agree": 2, "disagree": 0, "too_close_to_tell": 1}, "mean_difference": -0.133, "mean_absolute_difference_as_percent_of_the_mean_size": 11.0, "mean_absolute_difference_in_changes_between_members_as_percent_of_their_mean_size": 55.6}, "ωB97M-V against r²SCAN+rVV10": {"on_each_member's_sign": {"agree": 3, "disagree": 0}, "on_each_pair's_order": {"agree": 3, "disagree": 0}, "mean_difference": -0.12, "mean_absolute_difference_as_percent_of_the_mean_size": 9.9, "mean_absolute_difference_in_changes_between_members_as_percent_of_their_mean_size": 11.1}}}]}